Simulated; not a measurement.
{"property": "how strain changes a point defect's energies", "host": "bixbyite In2O3", "formula": "In2O3", "defect": "C on a site of O", "symbol": "C_O", "method": "Plane-wave PAW DFT, in a supercell of 160 sites with one k-point away from Γ, Gaussian smearing of 0.01 eV and no symmetry, at 0 K and without vibrations, dispersion or spin–orbit coupling. Each charge starts from its own lowest site, structure and spin, which a search of many sites, rebonded shapes and random moves had found in r²SCAN and HSE06, without strain and with an older build. HSE06 relaxed the atoms to 0.005 eV/Å without strain, and to 0.01 at each strain of the series. DD-r²SCAN and r²SCAN each moved the atoms again, without strain. Each method has its own lattice and elastic constants, and its cutoff's middle is 510 eV in HSE06, 570 eV in DD-r²SCAN and 570 eV in r²SCAN. DD-r²SCAN is a dielectric-dependent global hybrid on r²SCAN, whose 23.2% of exact exchange is the inverse of r²SCAN's optical permittivity. Each relaxed cell was searched for lower electronic states. A strained one starts from the unstrained structure and magnetic order, so another form may come lower under strain. Dipoles come from the stress less the perfect supercell's, averaged over the defect's own symmetry. Charged formation energies have Kumagai and Oba's correction, with r²SCAN's static permittivity and its slope in the strain. Their dipoles take the band edge's own slope, in place of the program's estimated offset.", "known_error": "Against measurements, and as a share of their mean size, HSE06 missed the volumes of 12 dopants in Si, Ge, GaAs and diamond by 20% on average, the pressure shifts of 16 levels in Si, Ge, GaAs and InP by 19%, and the traceless dipoles of 6 defects in Si and diamond by 26%, with every clear sign right. Most of those levels' shifts are largely the band's own. No other host was checked, and so no oxide or nitride.", "definitions": "Strain and stress are positive in tension. The conventional cell's a lies along x and its b in the plane of x and y, and tensors are listed as xx, yy, zz, yz, xz and xy. The elastic dipole is minus the formation energy's slope in the strain, with the atoms' chemical potentials fixed. The relaxation volume is that energy's slope in the pressure, where 1 Å³ is 6.24 meV/GPa. It's the crystal's change of volume at a fixed number of sites. An atom's listed neighbours are only its nearest, and may leave out bonds that are over about a tenth longer. A charged defect's values depend on where its electrons go, and have the Fermi level tied to the valence band's top unless they name the conduction band. Where a strain splits either edge, dipoles and slopes take its mean, while the series takes the highest valence state and the lowest conduction one. Under biaxial strain the crystal is a film on the named plane with a free face, and under uniaxial stress a bar along the named direction with free sides, both by linear elasticity. Slopes are for the printed orientation under each equivalent plane or direction. The series takes at each sign the one that lowers the energy most, as if the defect could turn. The values hold only for the printed form and its copies under the host's symmetry. Any form on an unlike site or along an unlike bond wasn't strained, though it can lie close in energy and have slopes of the other sign.", "notes": ["By the search it can also take the charge +4 and +6, at which it wasn't strained."], "host_crystal": {"space_group": "Ia-3", "a_b_c_Å": {"HSE06": [10.139, 10.139, 10.139], "DD-r²SCAN": [10.079, 10.079, 10.079], "r²SCAN": [10.157, 10.157, 10.157]}, "volume_per_atom_Å3": {"HSE06": 13.03, "DD-r²SCAN": 12.8, "r²SCAN": 13.1}, "bulk_modulus_GPa": {"HSE06": 171, "DD-r²SCAN": 186, "r²SCAN": 169}, "elastic_constants_in_HSE06_GPa": {"C11": 260, "C12": 127, "C44": 67}, "band_gap_eV": {"HSE06": 2.64, "DD-r²SCAN": 3.67, "r²SCAN": 1.67}, "gap_under_pressure_meV_per_GPa": {"HSE06": 37.1, "DD-r²SCAN": 35.6, "r²SCAN": 33.7}, "dipole_to_add_per_unit_charge_for_the_conduction_band_in_HSE06_eV": [6.3, 6.3, 6.3, 0.0, 0.0, 0.0]}, "states": [{"charge": 2, "net_spin_μB": 0, "structure_in_HSE06": {"point_group_within_0.1_Å": "1", "in_words": "One C lies between the sites, with 2 O at 1.26 to 1.29 Å and 1 In at 2.20 Å. One O has 1 C at 1.29 Å and 1 In at 2.20 Å, and lies 0.55 Å from a site of O, which in the perfect crystal has 4 neighbours at a mean 2.18 Å. A site of O, which in the perfect crystal has 4 neighbours at a mean 2.18 Å, is empty, with 1 In at 1.80 Å and 3 In at 2.13 to 2.36 Å from its middle. The host's other largest moves are O by 0.98 Å, In by 0.61 Å and In by 0.45 Å.", "nearest_atoms_Å": ["O -0.24 1.20 -1.02", "C -0.12 0.07 -0.40", "O -0.99 -0.80 -0.67", "In -0.78 -2.54 0.88", "In 1.59 -2.12 2.94", "In -0.90 0.18 -2.86", "In 1.86 0.17 0.56", "In -0.89 0.24 2.75"]}, "Bader_charges_and_volumes_in_HSE06": "C +1.27 e and 6.7 Å³; O -1.31 e and 12.3 Å³; the perfect host's In +1.97 e and 12.1 Å³; the perfect host's O -1.32 e and 13.6 Å³", "elastic_dipole_eV": {"HSE06": [10.8, 15.7, 18.8, -1.0, -1.5, -3.7], "DD-r²SCAN": [10.0, 15.1, 18.6, -1.2, -1.5, -4.1], "r²SCAN": [12.6, 17.0, 19.8, -1.3, -0.9, -3.1]}, "relaxation_volume_Å3": {"HSE06": 14.1, "DD-r²SCAN": 12.6, "r²SCAN": 15.6}, "relaxation_volume_with_the_Fermi_level_at_the_conduction_band_Å3": {"HSE06": 26.0, "DD-r²SCAN": 23.9, "r²SCAN": 26.4}, "slopes_of_the_formation_energy": {"meV_per_%_of_biaxial_strain": {"(0 0 1)": {"HSE06": -81, "DD-r²SCAN": -62, "r²SCAN": -98}, "(0 1 0)": {"HSE06": -143, "DD-r²SCAN": -134, "r²SCAN": -154}, "(1 0 0)": {"HSE06": -239, "DD-r²SCAN": -237, "r²SCAN": -243}}, "meV_per_%_of_strain_under_uniaxial_stress": {"[1 1 0]": {"HSE06": 22, "DD-r²SCAN": 32, "r²SCAN": 7}, "[1 -1 0]": {"HSE06": -76, "DD-r²SCAN": -75, "r²SCAN": -74}, "[1 0 -1]": {"HSE06": -69, "DD-r²SCAN": -65, "r²SCAN": -64}, "[1 0 1]": {"HSE06": -28, "DD-r²SCAN": -27, "r²SCAN": -40}, "[0 1 -1]": {"HSE06": -94, "DD-r²SCAN": -97, "r²SCAN": -100}, "[0 1 1]": {"HSE06": -67, "DD-r²SCAN": -66, "r²SCAN": -65}}}}], "agreement_of_the_methods": "Each of the defect's volumes and slopes has 3 methods. Of the 11 that aren't close to zero, they agree on every sign, and their range is a median 9% of the largest size.", "series_in_HSE06": {"hydrostatic_pressure": {"volume_change_%": [-1.5, 0.0, 1.5], "pressure_GPa": [2.66, 0.0, -2.47], "band_gap_eV": [2.734, 2.637, 2.543], "charge_+2": {"change_in_formation_energy_meV": [217, 0, -228], "the_same_at_the_conduction_band_meV": [410, 0, -417], "mean_distance_from_C_to_its_2_nearest_O_Å": [1.277, 1.277, 1.277]}}, "biaxial_strain_on_(0 0 1)_unless_another_is_named": {"strain_%": [-2.0, -1.0, 0.0, 1.0, 2.0], "stress_GPa": [-5.54, -2.7, 0.0, 2.56, 4.99], "volume_change_per_unit_strain": 1.02, "band_gap_eV": [2.72, 2.685, 2.637, 2.558, 2.467], "rise_of_the_valence_top_beyond_its_mean_slope_meV": [38, 15, 0, 13, 33], "charge_+2": {"plane": ["(0 0 1)", "(0 0 1)", null, "(1 0 0)", "(1 0 0)"], "change_in_formation_energy_meV": [173, 95, 0, -219, -439], "the_same_at_the_conduction_band_meV": [338, 190, 0, -378, -780], "mean_distance_from_C_to_its_2_nearest_O_Å": [1.277, 1.277, 1.277, 1.277, 1.278]}}, "uniaxial_stress_along_[1 1 0]_unless_another_is_named": {"strain_%": [-1.0, 0.0, 1.0], "stress_GPa": [-1.81, 0.0, 1.74], "volume_change_per_unit_strain": 0.35, "band_gap_eV": [2.654, 2.637, 2.612], "rise_of_the_valence_top_beyond_its_mean_slope_meV": [5, 0, 3], "charge_+2": {"direction": ["[1 1 0]", null, "[0 1 -1]"], "change_in_formation_energy_meV": [-16, 0, -90], "the_same_at_the_conduction_band_meV": [17, 0, -140], "mean_distance_from_C_to_its_2_nearest_O_Å": [1.277, 1.277, 1.278]}}}, "run_times": ["HSE06 relaxation and search for lower states of the perfect supercell, in the DFT code (160 atoms): 33 s on one H200.", "HSE06 relaxation and search for lower states, in the DFT code (160 atoms): 33 s on one H200.", "HSE06 relaxations and searches for lower states under strain of the perfect supercell, in the DFT code (160 atoms): 53 s on one H100.", "HSE06 relaxations and searches for lower states under strain of the perfect supercell, in the DFT code, 4 runs (160 atoms): 51 to 116 s each on one H200.", "HSE06 relaxations and searches for lower states under strain, in the DFT code (160 atoms): 230 s on one H200.", "DD-r²SCAN relaxation and search for lower states of the perfect supercell, in the DFT code (160 atoms): 50 s on one H100.", "DD-r²SCAN relaxation and search for lower states, in the DFT code (160 atoms): 44 s on one H200.", "r²SCAN relaxation and search for lower states of the perfect supercell, in the DFT code (160 atoms): 91 s on 16 vCPUs (AMD EPYC).", "r²SCAN relaxation and search for lower states, in the DFT code (160 atoms): 177 s on 16 vCPUs (AMD EPYC)."]}